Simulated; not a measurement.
{"formula": "Ge2P2S6", "space_group": "P2_1/c", "property": "band gap", "method": {"name": "HSE06, without phonons or spin–orbit coupling, but for the values that name the coupling", "program": "dft", "known_error": "In our tests on 150 semiconductors to which it gave 1 to 4 eV, HSE06 missed the measured gap by 0.3 eV on average, and was up to about 1 eV too narrow in ionic ones."}, "notes": ["Coordinates of k are in the reciprocal axes of the conventional cell."], "structure": {"cell": {"a": 6.346, "b": 7.65, "c": 11.441, "beta": 123.63}, "sites": [["Ge", "4e", 0.2522, 0.1827, 0.2061], ["P", "4e", 0.3734, 0.6021, 0.4231], ["S", "4e", 0.1416, 0.0094, 0.732], ["S", "4e", 0.1818, 0.6905, 0.5076], ["S", "4e", 0.4017, 0.2006, 0.5665]], "relaxed_in": "r²SCAN", "starting_structure": "a guess, made by putting other elements into another crystal's structure, and relaxing or resizing it with learned potentials"}, "values": {"band_gap_eV": 2.8, "gap_type": "direct", "valence_top_at": "zone-boundary point k = (0.5, 0, 0)", "conduction_bottom_at": "zone-boundary point k = (0.5, 0, 0)", "least_direct_gap_eV": 2.8, "band_gap_with_spin_orbit_eV": 2.79}, "ground_state": {"method": "r²SCAN", "program": "dft", "energy_above_hull_meV_per_atom": 46, "band_gap_eV": 2.27, "magnetic_order": "none"}, "notes_on_the_results": {"notes": ["The gap with spin–orbit coupling is HSE06's, less the 0.01 eV that the coupling takes from the gap in r²SCAN on this structure.", "The remaining notes are on the crystal's structure and ground state.", "Another structure of this formula, one built by analogy with a form of SnPS₃, in space group Pc, whose strongest bonds, judged by their lengths, form layers, lies 19 meV per atom below the crystal."]}, "run_times": {"this_property": ["HSE06 single point with band energies (20 atoms, 24 k-points, bands at 5 k-points): 32 s on 16 vCPUs (AMD EPYC).", "r²SCAN+SOC single point with band energies (20 atoms, 24 k-points, with a search for the band edges over many further k-points): 21 s on 16 vCPUs (AMD EPYC).", "Together these used 14 vCPU-minutes.", "Of these, the runs added for a study of the band edges with spin–orbit coupling (methods run: r²SCAN+SOC) used 5.6 vCPU-minutes.", "A calculation may also rest on runs that weren't added for it."]}}